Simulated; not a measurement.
{"material": "R-3m PtCoO₂(0001) on R-3 Y₆WO₁₂(10-11)", "family": "metals on semiconductors and insulators", "design": {"substrate": "Y6WO12", "film": "PtCoO2", "fit": 1}, "method": "One abrupt interface between two stoichiometric slabs in vacuum, at 0 K, with the film strained to the substrate. Indices are on the axes of each space group's standard setting. Each crystal was relaxed beforehand in r²SCAN+rVV10 in VASP. The learned potential PET-MAD ranked its faces and endings, and with D3 chose the arrangement, and but for magnetic metals and some other magnets set the film's thinning and inner displacements and each slab's far face, which DFT holds as they are. r²SCAN+rVV10 in our DFT code (PAW, 480 eV, dipole correction) relaxed up to 6 Å on each side of the interface, and the same atoms of each slab alone, for up to three pairs of endings. The values are those of the pair with the highest work of separation less the cost of its two cuts, which is the potential's less what the bare slabs gain in DFT. Band edges are those of the unstrained bulk crystals in HSE06, plus any spin–orbit shift from r²SCAN in VASP, lined up by the atoms' potentials in each slab's middle, and followed to the interface along any field there.", "check_against_measurements": {"summary": "The barriers were compared with published measurements on 249 pairs, whatever face was measured and with a pair's two barriers related by its measured gap, and were 0.45 eV off for electrons and 0.53 for holes (root mean square), with the largest misses on wide gaps. Their differences between two substrates under one metal beat predicting none, though for electrons only narrowly without the gaps of over 5 eV, but those between two metals on one substrate didn't: they were 0.44 eV off against 0.38, though 70% of those measured at 0.2 eV or more had the right sign. The works were compared with those of 62 pairs, mostly from liquid drops on ceramics or glass and then raised by 28% (the median by which the solid metals' calculated surface energies exceed their liquids' measured surface tensions), and were 0.76 J/m² too high on average, most of all on nitrides, SiC and diamond, and their differences were worse than predicting none (1.04 against 0.54 J/m²). The dipole is unchecked. Where two metals' barriers were calculated to differ by 0.65 eV or more, the measured difference was typically a third of that, so a ranking of metals is the calculation's, and may not hold in real contacts. The 25 electron barriers that were calculated at 0.6 eV or less, with 1.5 eV or more for holes, were 0.5 eV too low on average. About a fifth of the library was added after this comparison: most of its magnets, ordered alloys and semimetals, every crystal of over 24 atoms, and those with Pr, Nd or a noble gas. Eleven electron barriers with those metals, seven of them Cr's, were then 0.77 eV off, or 0.43 without Cr on BN, which was 2.2 eV too low. Three more were stopped unfinished.", "properties": {"electron barrier": {"bar": "missed, with an error in a change of substrate of 0.63 eV, against a bar of 0.40 and 1.31 for predicting no change", "least_change_taken_as_resolved": "0.65 eV"}, "hole barrier": {"bar": "missed, with an error in a change of substrate of 0.80 eV, against a bar of 0.40 and 1.71 for predicting no change", "least_change_taken_as_resolved": "0.8 eV"}}, "failed": {"a barrier's change between two metals on one substrate": "an error of 0.44 eV, against a bar of 0.40 and 0.38 for predicting no change", "work of separation": "an error in a change of 1.04 J/m², against a bar of 0.45 and 0.54 for predicting no change"}}, "known_limit": "Against measurements of liquid metals on crystals with a gap, this method's works of separation did worse than predicting no change. They are those of ideal, clean faces, and can be many times the measured ones, above all on diamond, SiC and nitrides.", "warnings": ["Nothing tests how far the two crystals would react in time, or whether this interface could be grown. Other faces, endings or oxygen contents can give very different values."], "substrate": {"formula": "Y6WO12", "space_group": "R-3", "lattice_lengths_A": [9.737, 9.737, 9.293], "face": "(10-11)", "cells_in_the_ending": 1, "outer_planes_before_relaxing": "YO, YO₂ at 0.7 Å, YO₂ at 1.8 Å, YO at 2.5 Å", "on_the_relaxed_bare_face": "each element's outermost atom lies at a depth of 0.0 Å for O, 0.1 Å for Y and 4.3 Å for W", "hse06_gap_eV": 4.42, "r2scan_rvv10_gap_without_spin_orbit_coupling_eV": 3.46, "spin_orbit_coupling_included": true, "bare_ionisation_energy_eV": 5.28, "bare_electron_affinity_eV": 0.86}, "film": {"formula": "PtCoO2", "space_group": "R-3m", "lattice_lengths_A": [2.815, 2.815, 17.819], "face": "(0001)", "cells_in_the_ending": 1, "outer_planes_before_relaxing": "Pt, O at 2.0 Å, Co at 3.0 Å", "on_the_relaxed_bare_face": "each element's outermost atom lies at a depth of 0.0 Å for Pt, 2.1 Å for O and 3.0 Å for Co", "note": "The lattice lengths are the unstrained crystal's, and the bare levels the strained film's.", "bare_work_function_eV": 5.33}, "fit": "12 cells of PtCoO₂(0001) on 2 of Y₆WO₁₂(10-11), with [2-1-10] along [10-1-2], in 81.5 Å² and 210 atoms; the film is strained by −0.2% and −0.9% in the plane and +0.4% along its normal", "values": {"electron_barrier_eV": 1.17, "hole_barrier_eV": 3.25, "work_of_separation_J_per_m2": 2.48, "shortest_distance_across_A": 2.04, "interface_dipole_eV": 3.3}, "standard_errors": {"work_of_separation_J_per_m2": 0.08, "electron_barrier_eV": 0.04, "hole_barrier_eV": 0.04, "interface_dipole_eV": 0.91, "shortest_distance_across_A": 0.02}, "definitions": {"electron_barrier_eV": "The substrate's conduction edge less the Fermi level.", "hole_barrier_eV": "The Fermi level less the substrate's valence edge.", "work_of_separation_J_per_m2": "The energy to part the interface into two relaxed slabs, with the film still strained.", "shortest_distance_across_A": "The shortest distance between an atom of the substrate and one of the film.", "interface_dipole_eV": "How far joining raises the film's levels against the substrate's, from where a common vacuum level puts them.", "standard_errors": "Rough allowances for tied endings, a field in a slab, charge in r²SCAN's bands or a semimetal's gap on the k-mesh. They aren't statistical, and leave out the method's own error."}, "search": ["the learned potential PET-MAD, with D3's dispersion, relaxed 96 placings of 6 pairs of endings, and has a work of separation of 2.43 J/m² for this one", "Y₆WO₁₂ ends, before relaxing and in one cell of its face, in YO, YO₂ at 0.7 Å, YO₂ at 1.8 Å, YO at 2.5 Å", "PtCoO₂ ends, before relaxing and in one cell of its face, in Pt, O at 2.0 Å, Co at 3.0 Å"], "other_endings": ["in the same DFT with Y₆WO₁₂ ending in YO₂, YO at 0.8 Å, YO at 1.7 Å, O₂ at 2.4 Å, which ranks 0.00 J/m² behind: electron barrier 1.10 eV, hole barrier 3.32 eV, dipole +1.47 eV and work of separation 2.32 J/m², with a bare ionisation energy of 7.17 eV for Y₆WO₁₂ and Pt–O nearest across (its joined cell's furthest atom, of Y, moved 0.36 Å)", "in the same DFT with Y₆WO₁₂ ending in YO, O₂ at 0.8 Å, WO at 1.2 Å, O at 1.6 Å, which ranks 0.08 J/m² behind: electron barrier 1.41 eV, hole barrier 3.01 eV, dipole +1.02 eV and work of separation 2.40 J/m², with a bare ionisation energy of 7.32 eV for Y₆WO₁₂ and Pt–O nearest across (its joined cell's furthest atom, of Y, moved 0.51 Å)", "another pair of endings ties with the first, in this ranking or in the potential's alone, so its values could have come first"], "bonding": "shortest distance across 2.04 Å (Pt–O, the film's atom first); contacts within 1.17 times their covalent radii and 0.7 Å of both atoms' shortest: Pt–O 7.4 per nm² at 2.04–2.17 Å, Pt–Y 7.4 per nm² at 2.58–2.85 Å", "structure": {"cell_A": [[5.452, 6.345, 0.0], [-7.385, 6.345, 0.0], [0.0, 0.0, 43.2]], "symbols": "O Y O O W O O Y O O Y Y O O O O Y Y O O Y O O W O O Y O O Y Y O O O O Y Y O O Y O O W O O Y O O Y Y O O O O Y Y O O Y O O W O O Y O O Y Y O O O O Y Y O O Y O O W O O Y O O Y Y O O O O Y Y O O Y O O W O O Y O O Y Y O O O O Y Y O O Co O Pt O Co O Pt O Co O Pt O Co O Pt O Co O Pt O Co O Pt O Co O Pt O Co O Pt O Co O Pt O Co O Pt O Co O Pt O Co O Pt O Co O Pt O Co O Pt O Co O Pt O Co O Pt O Co O Pt O Co O Pt O Co O Pt O Co O Pt O Co O Pt O Co O Pt O Co O Pt O Co O Pt", "substrate_atoms": 114, "positions_from_the_learned_potential_A": [[-0.96, 5.7, 6.7], [-2.74, 6.56, 7.08], [-3.51, 8.95, 6.98], [-5.14, 7.38, 8.11], [-4.84, 9.18, 8.17], [2.63, 4.83, 8.1], [0.69, 3.16, 8.31], [0.17, 5.49, 8.52], [-1.84, 6.79, 8.96], [-4.08, 9.22, 9.85], [-1.74, 8.72, 9.95], [3.5, 5.38, 10.35], [-1.84, 10.87, 10.4], [1.4, 6.01, 10.62], [-2.72, 7.33, 11.49], [0.58, 2.51, 11.65], [-4.83, 7.92, 11.76], [0.58, 4.65, 12.22], [2.96, 4.23, 12.33], [-6.11, 6.64, 13.08], [-1.62, 7.81, 13.29], [-2.01, 10.15, 13.72], [-4.08, 8.53, 13.98], [-3.87, 10.44, 14.18], [3.74, 6.01, 14.38], [1.66, 4.38, 14.64], [-5.15, 6.72, 15.08], [0.31, 1.55, 15.28], [-3.31, 10.31, 16.03], [0.04, 3.54, 16.14], [-1.91, 6.52, 16.61], [0.1, 5.68, 16.73], [-4.01, 7.17, 16.88], [-1.79, 8.49, 17.73], [1.49, 3.64, 17.87], [-3.89, 9.14, 18.0], [1.55, 5.78, 18.47], [3.92, 5.35, 18.58], [-5.14, 7.76, 19.32], [0.29, 2.59, 19.54], [-0.04, 4.92, 19.96], [-3.09, 9.64, 20.21], [-2.83, 11.55, 20.38], [-1.69, 7.11, 20.65], [2.69, 5.42, 20.98], [-4.19, 7.84, 21.28], [1.21, 2.62, 21.61], [-2.12, 11.4, 22.24], [1.08, 4.62, 22.38], [0.02, 1.16, 22.96], [-5.3, 6.73, 22.92], [-3.06, 8.51, 23.04], [0.13, 2.73, 24.49], [2.25, 4.68, 24.36], [-2.93, 10.46, 24.11], [-3.84, 7.05, 24.5], [-1.67, 6.61, 24.68], [-1.92, 12.04, 6.7], [3.68, 6.56, 7.08], [-2.55, 2.61, 6.98], [1.28, 7.38, 8.11], [1.58, 9.18, 8.17], [-3.79, 4.83, 8.1], [-0.28, 9.51, 8.31], [-6.25, 5.49, 8.52], [4.57, 6.79, 8.96], [-3.11, 2.87, 9.85], [-0.77, 2.38, 9.95], [-2.92, 5.38, 10.35], [-0.88, 4.53, 10.4], [-5.02, 6.01, 10.62], [3.7, 7.33, 11.49], [-0.38, 8.86, 11.65], [1.59, 7.92, 11.76], [-0.39, 11.0, 12.22], [-3.46, 4.23, 12.33], [0.31, 6.64, 13.08], [-0.65, 1.46, 13.29], [-1.04, 3.81, 13.72], [2.33, 8.53, 13.98], [-2.9, 4.09, 14.18], [-2.68, 6.01, 14.38], [-4.76, 4.38, 14.64], [1.27, 6.72, 15.08], [-0.66, 7.9, 15.28], [-2.34, 3.96, 16.03], [-0.93, 9.88, 16.14], [4.51, 6.52, 16.61], [-6.32, 5.68, 16.73], [2.41, 7.17, 16.88], [-0.82, 2.14, 17.73], [0.52, 9.98, 17.87], [-2.93, 2.79, 18.0], [-4.87, 5.78, 18.47], [-2.5, 5.35, 18.58], [1.27, 7.76, 19.32], [-0.65, 8.95, 19.54], [-1.06, 11.3, 19.84], [-2.11, 3.3, 20.18], [-1.9, 5.22, 20.41], [-0.79, 0.76, 20.64], [-3.7, 5.44, 21.01], [2.28, 7.87, 21.24], [0.31, 9.09, 21.58], [-1.23, 5.01, 22.28], [-5.23, 4.55, 22.74], [-0.92, 7.68, 22.92], [1.06, 6.77, 22.78], [-2.12, 2.12, 23.05], [-0.65, 9.54, 24.33], [-3.82, 4.83, 24.5], [-1.77, 4.0, 24.22], [2.41, 6.99, 24.45], [4.52, 6.31, 24.65], [-5.99, 7.34, 36.5], [0.17, 2.05, 35.62], [-1.06, 3.1, 34.62], [-1.06, 3.1, 32.65], [-1.05, 3.11, 30.65], [-5.98, 7.34, 29.68], [0.17, 2.07, 28.63], [0.15, 2.29, 26.51], [-2.3, 4.17, 36.5], [-3.53, 5.22, 35.62], [-4.75, 6.28, 34.62], [-4.76, 6.28, 32.65], [-4.76, 6.26, 30.64], [-2.3, 4.15, 29.69], [-3.53, 5.18, 28.65], [-3.62, 4.99, 26.61], [-5.05, 4.69, 36.5], [-6.28, 5.75, 35.62], [-0.12, 0.46, 34.62], [-0.13, 0.46, 32.65], [-0.12, 0.48, 30.64], [-5.05, 4.67, 29.64], [-6.26, 5.75, 28.73], [-6.16, 5.78, 26.66], [-2.35, 11.57, 36.5], [3.8, 6.28, 35.62], [2.58, 7.33, 34.62], [2.57, 7.33, 32.65], [2.58, 7.34, 30.65], [-2.34, 11.57, 29.69], [3.83, 6.29, 28.68], [4.1, 6.31, 26.67], [-1.36, 1.52, 36.5], [-2.59, 2.58, 35.62], [-3.81, 3.63, 34.62], [-3.82, 3.63, 32.65], [-3.84, 3.64, 30.64], [-1.34, 1.53, 29.67], [-2.58, 2.57, 28.78], [-2.6, 2.48, 26.61], [1.34, 8.4, 36.5], [0.11, 9.45, 35.62], [-1.12, 10.51, 34.62], [-1.12, 10.51, 32.65], [-1.11, 10.5, 30.64], [1.34, 8.39, 29.68], [0.09, 9.42, 28.62], [-0.13, 9.42, 26.44], [-1.42, 8.92, 36.5], [-2.65, 9.98, 35.62], [3.51, 4.69, 34.62], [3.51, 4.69, 32.65], [3.51, 4.71, 30.65], [-1.41, 8.92, 29.67], [-2.64, 9.98, 28.81], [-2.71, 9.85, 26.7], [-4.17, 9.45, 36.5], [1.98, 4.16, 35.62], [0.76, 5.22, 34.62], [0.75, 5.22, 32.65], [0.77, 5.22, 30.65], [-4.17, 9.46, 29.7], [2.0, 4.19, 28.63], [2.06, 4.4, 26.5], [2.28, 5.75, 36.5], [1.05, 6.81, 35.62], [-0.18, 7.86, 34.62], [-0.19, 7.86, 32.65], [-0.19, 7.87, 30.65], [2.29, 5.75, 29.66], [1.05, 6.8, 28.79], [0.89, 6.93, 26.68], [-0.48, 6.28, 36.5], [-1.71, 7.34, 35.62], [-2.93, 8.39, 34.62], [-2.94, 8.39, 32.65], [-2.94, 8.38, 30.65], [-0.48, 6.28, 29.71], [-1.73, 7.33, 28.69], [-1.77, 7.15, 26.65], [-3.23, 6.81, 36.5], [-4.46, 7.87, 35.62], [1.7, 2.58, 34.62], [1.69, 2.57, 32.65], [1.68, 2.58, 30.64], [-3.23, 6.79, 29.67], [-4.45, 7.86, 28.8], [-4.69, 8.11, 26.73], [0.46, 3.64, 36.5], [-0.77, 4.69, 35.62], [-2.0, 5.75, 34.62], [-2.0, 5.75, 32.65], [-2.01, 5.75, 30.65], [0.47, 3.64, 29.66], [-0.78, 4.69, 28.79], [-0.7, 4.74, 26.72]], "relaxed_positions_A": [[-0.96, 5.7, 6.7], [-2.74, 6.56, 7.08], [-3.51, 8.95, 6.98], [-5.14, 7.38, 8.11], [-4.84, 9.18, 8.17], [2.63, 4.83, 8.1], [0.69, 3.16, 8.31], [0.17, 5.49, 8.52], [-1.84, 6.79, 8.96], [-4.08, 9.22, 9.85], [-1.74, 8.72, 9.95], [3.5, 5.38, 10.35], [-1.84, 10.87, 10.4], [1.4, 6.01, 10.62], [-2.72, 7.33, 11.49], [0.58, 2.51, 11.65], [-4.83, 7.92, 11.76], [0.58, 4.65, 12.22], [2.96, 4.23, 12.33], [-6.11, 6.64, 13.08], [-1.62, 7.81, 13.29], [-2.01, 10.15, 13.72], [-4.08, 8.53, 13.98], [-3.87, 10.44, 14.18], [3.74, 6.01, 14.38], [1.66, 4.38, 14.64], [-5.15, 6.72, 15.08], [0.31, 1.55, 15.28], [-3.31, 10.31, 16.03], [0.04, 3.54, 16.14], [-1.91, 6.52, 16.61], [0.1, 5.68, 16.73], [-4.01, 7.17, 16.88], [-1.79, 8.49, 17.73], [1.49, 3.64, 17.87], [-3.89, 9.14, 18.0], [1.55, 5.78, 18.47], [3.92, 5.35, 18.58], [-5.14, 7.76, 19.32], [0.29, 2.59, 19.56], [-0.04, 4.92, 19.94], [-3.07, 9.62, 20.2], [-2.83, 11.55, 20.4], [-1.68, 7.1, 20.66], [2.72, 5.39, 21.02], [-4.17, 7.83, 21.27], [1.22, 2.62, 21.61], [-2.08, 11.4, 22.22], [1.07, 4.59, 22.46], [0.03, 1.16, 22.97], [-5.28, 6.74, 22.9], [-3.03, 8.52, 23.01], [0.12, 2.74, 24.48], [2.28, 4.67, 24.37], [-2.91, 10.45, 24.11], [-3.83, 7.07, 24.5], [-1.67, 6.63, 24.68], [-1.92, 12.04, 6.7], [3.68, 6.56, 7.08], [-2.55, 2.61, 6.98], [1.28, 7.38, 8.11], [1.58, 9.18, 8.17], [-3.79, 4.83, 8.1], [-0.28, 9.51, 8.31], [-6.25, 5.49, 8.52], [4.57, 6.79, 8.96], [-3.11, 2.87, 9.85], [-0.77, 2.38, 9.95], [-2.92, 5.38, 10.35], [-0.88, 4.53, 10.4], [-5.02, 6.01, 10.62], [3.7, 7.33, 11.49], [-0.38, 8.86, 11.65], [1.59, 7.92, 11.76], [-0.39, 11.0, 12.22], [-3.46, 4.23, 12.33], [0.31, 6.64, 13.08], [-0.65, 1.46, 13.29], [-1.04, 3.81, 13.72], [2.33, 8.53, 13.98], [-2.9, 4.09, 14.18], [-2.68, 6.01, 14.38], [-4.76, 4.38, 14.64], [1.27, 6.72, 15.08], [-0.66, 7.9, 15.28], [-2.34, 3.96, 16.03], [-0.93, 9.88, 16.14], [4.51, 6.52, 16.61], [-6.32, 5.68, 16.73], [2.41, 7.17, 16.88], [-0.82, 2.14, 17.73], [0.52, 9.98, 17.87], [-2.93, 2.79, 18.0], [-4.87, 5.78, 18.47], [-2.5, 5.35, 18.58], [1.27, 7.76, 19.32], [-0.66, 8.96, 19.56], [-1.06, 11.29, 19.81], [-2.1, 3.29, 20.17], [-1.89, 5.21, 20.42], [-0.79, 0.76, 20.63], [-3.7, 5.45, 20.99], [2.29, 7.85, 21.24], [0.33, 9.1, 21.58], [-1.24, 4.97, 22.27], [-5.2, 4.56, 22.74], [-0.89, 7.71, 22.96], [1.07, 6.75, 22.76], [-2.1, 2.1, 23.03], [-0.61, 9.56, 24.35], [-3.8, 4.87, 24.49], [-1.79, 3.96, 24.25], [2.43, 6.98, 24.44], [4.54, 6.29, 24.65], [-5.99, 7.36, 36.5], [0.16, 2.07, 35.62], [-1.06, 3.13, 34.61], [-1.07, 3.12, 32.64], [-1.06, 3.12, 30.64], [-5.99, 7.36, 29.66], [0.16, 2.08, 28.6], [0.12, 2.29, 26.5], [-2.3, 4.19, 36.5], [-3.53, 5.24, 35.62], [-4.76, 6.3, 34.61], [-4.76, 6.3, 32.64], [-4.77, 6.28, 30.63], [-2.31, 4.16, 29.68], [-3.53, 5.2, 28.63], [-3.6, 5.02, 26.61], [-5.06, 4.72, 36.5], [-6.28, 5.77, 35.62], [-0.13, 0.48, 34.61], [-0.13, 0.48, 32.64], [-0.13, 0.5, 30.63], [-5.06, 4.69, 29.63], [-6.27, 5.76, 28.71], [-6.18, 5.81, 26.64], [-2.36, 11.59, 36.5], [3.8, 6.3, 35.62], [2.57, 7.36, 34.61], [2.57, 7.35, 32.64], [2.57, 7.36, 30.64], [-2.35, 11.58, 29.68], [3.82, 6.3, 28.67], [4.08, 6.3, 26.67], [-1.36, 1.54, 36.5], [-2.59, 2.6, 35.62], [-3.82, 3.65, 34.61], [-3.82, 3.65, 32.64], [-3.84, 3.66, 30.64], [-1.36, 1.55, 29.65], [-2.59, 2.59, 28.76], [-2.62, 2.5, 26.55], [1.33, 8.42, 36.5], [0.1, 9.47, 35.62], [-1.12, 10.53, 34.61], [-1.13, 10.53, 32.64], [-1.11, 10.52, 30.64], [1.33, 8.41, 29.67], [0.08, 9.45, 28.59], [-0.12, 9.47, 26.46], [-1.42, 8.95, 36.5], [-2.65, 10.0, 35.62], [3.51, 4.71, 34.61], [3.5, 4.71, 32.64], [3.5, 4.72, 30.64], [-1.42, 8.94, 29.66], [-2.64, 10.01, 28.78], [-2.73, 9.83, 26.64], [-4.18, 9.47, 36.5], [1.98, 4.18, 35.62], [0.75, 5.24, 34.61], [0.75, 5.24, 32.64], [0.75, 5.23, 30.63], [-4.17, 9.48, 29.67], [1.99, 4.22, 28.59], [2.06, 4.41, 26.5], [2.27, 5.77, 36.5], [1.04, 6.83, 35.62], [-0.18, 7.88, 34.61], [-0.19, 7.88, 32.64], [-0.2, 7.88, 30.64], [2.28, 5.77, 29.65], [1.05, 6.83, 28.76], [0.88, 6.92, 26.6], [-0.48, 6.3, 36.5], [-1.71, 7.36, 35.62], [-2.94, 8.41, 34.61], [-2.94, 8.41, 32.64], [-2.95, 8.4, 30.65], [-0.49, 6.3, 29.68], [-1.73, 7.36, 28.67], [-1.78, 7.18, 26.64], [-3.24, 6.83, 36.5], [-4.47, 7.89, 35.62], [1.69, 2.6, 34.61], [1.69, 2.59, 32.64], [1.67, 2.6, 30.63], [-3.24, 6.81, 29.66], [-4.45, 7.87, 28.76], [-4.71, 8.13, 26.68], [0.45, 3.66, 36.5], [-0.77, 4.71, 35.62], [-2.0, 5.77, 34.61], [-2.01, 5.77, 32.64], [-2.02, 5.77, 30.64], [0.46, 3.65, 29.63], [-0.8, 4.69, 28.75], [-0.68, 4.8, 26.68]], "largest_force_eV_per_A": 0.037}, "run_times": ["structure search with the learned potential PET-MAD and D3 (210 atoms): 833 s on 16 vCPUs (AMD EPYC).", "r²SCAN+rVV10 potentials and edges of a bulk crystal in our DFT code (19 atoms): 6 s on 16 vCPUs (Intel Xeon).", "HSE06 band edges of a bulk crystal in our DFT code (19 atoms): 8 s on 60 vCPUs (AMD EPYC).", "r²SCAN+rVV10 relaxation of a slab in our DFT code, 7 runs (96 to 210 atoms): 91 to 1,667 s each on 16 vCPUs (AMD EPYC).", "r²SCAN+rVV10 single point of a slab in our DFT code, 3 runs (210 atoms): 272 to 327 s each on 60 vCPUs (AMD EPYC, Intel Xeon).", "r²SCAN+rVV10 single point of a slab in our DFT code, 4 runs (96 to 114 atoms): 107 to 136 s each on 16 vCPUs (AMD EPYC)."]}